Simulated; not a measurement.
{"formula": "MnAs2Te4", "space_group": "C2/m", "property": "altermagnetism and spin splitting", "method": {"name": "r²SCAN+rVV10", "program": "dft", "known_error": "Its classing of a given order agreed with a second analysis for all 137 antiferromagnets in our tests, so it is as sure as the calculated order and structure."}, "notes": ["The values leave out spin–orbit coupling.", "The remaining notes are on the crystal's structure and ground state.", "Without a U, the gap in r²SCAN+rVV10 of a compound with moments on an open d shell can be several times too narrow.", "r²SCAN+rVV10 can choose the wrong magnetic order, or give one to a crystal that really has none."], "caution": "The crystal's structure or ground state is in some doubt; see the notes after the results.", "values": {"is_altermagnet": false, "largest_spin_moment_within_a_sphere_μB": 4.34}, "structure": {"cell": {"a": 13.848, "b": 4.061, "c": 15.848, "beta": 116.99}, "sites": [["Mn", "2a", 0, 0, 0], ["Mn", "2c", 0, 0, 0.5], ["As", "4i", 0.2332, 0, 0.3823], ["As", "4i", 0.3601, 0, 0.126], ["Te", "4i", 0.0134, 0, 0.1818], ["Te", "4i", 0.1832, 0, 0.6839], ["Te", "4i", 0.3333, 0, 0.9499], ["Te", "4i", 0.3962, 0, 0.5582]], "relaxed_in": "r²SCAN+rVV10", "starting_structure": "a guess, made by putting other elements into a known structure and scaling its cell"}, "ground_state": {"method": "r²SCAN+rVV10", "program": "dft", "energy_above_hull_meV_per_atom": 41, "magnetic_order": "antiferromagnetic"}, "notes_on_the_results": {"notes": ["In the calculated order, spins are parallel out to 4.06 Å, and opposed in all of the Mn1–Mn1 pairs at 7.22 Å and in all of the Mn2–Mn2 pairs at 7.22 Å. An element's sites are numbered as they come in the structure. The real crystal's pattern can be another.", "It isn't an altermagnet, since a translation takes one spin's atoms to the other's, which makes the two spins' bands the same at every k-point. None of the orders that were searched is one.", "The remaining notes are on the crystal's structure and ground state.", "Another structure of this formula, one built by analogy in space group R-3m, lies 8 meV per atom below the crystal."]}}